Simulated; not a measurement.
{"material": "F-43m SiGe(110) on P2₁3 RuSi(110)", "family": "junctions of semiconductors and insulators", "design": {"substrate": "RuSi", "film": "SiGe", "fit": 1}, "method": "One abrupt interface between two stoichiometric slabs in vacuum, at 0 K, with the film strained to the substrate. Indices are on the axes of each space group's standard setting. Each crystal was relaxed beforehand in r²SCAN+rVV10 in VASP. The learned potential PET-MAD ranked its faces and endings, and with D3 chose the arrangement, and but for magnetic metals and some other magnets set the film's thinning and inner displacements and each slab's far face, which DFT holds as they are. r²SCAN+rVV10 in our DFT code (PAW, 480 eV, dipole correction) relaxed up to 6 Å on each side of the interface, and the same atoms of each slab alone, for up to three pairs of endings. The values are those of the pair with the highest work of separation less the cost of its two cuts, which is the potential's less what the bare slabs gain in DFT. Band edges are those of the unstrained bulk crystals in HSE06, plus any spin–orbit shift from r²SCAN in VASP, lined up by the atoms' potentials in each slab's middle, and followed to the interface along any field there.", "check_against_measurements": {"summary": "The valence offsets were compared with published measurements on 103 pairs, whatever face was measured, and the conduction offsets on 40, many of them derived from measured gaps. They were 0.91 and 0.93 eV off (root mean square). Half of the valence offsets were within 0.38 eV, but 19 missed by over 1 eV, and the worst by 3.9 eV. Sorted afterwards, those with a face that is said to be made neutral by a partly filled plane, or with a warning of a field, did no better than predicting no change, and those with a gap of over 6 eV were about 1.2 eV off. The work and the dipole are unchecked. About a fifth of the library was added after this comparison: most of its magnets, ordered alloys and semimetals, every crystal of over 24 atoms, and those with Pr, Nd or a noble gas.", "properties": {"valence offset": {"bar": "missed, with a mean error in a change of 0.92 eV, against a bar of 0.35 and 1.76 for predicting no change", "least_change_taken_as_resolved": "0.95 eV"}, "conduction offset": {"bar": "missed, with a mean error in a change of 0.70 eV, against a bar of 0.35 and 1.42 for predicting no change", "least_change_taken_as_resolved": "0.95 eV"}}}, "known_limit": "Our DFT code often warns that a k-mesh, which is shifted off Γ, lacks the crystal's symmetry. For 107 bulk crystals with that warning, the HSE06 gaps were within 0.1 eV of VASP's. Its effect on the slabs is untested.", "warnings": ["Nothing tests how far the two crystals would react in time, or whether this interface could be grown. Other faces, endings or oxygen contents can give very different values."], "caution": "Some of these results are doubtful; see the notes after them.", "substrate": {"formula": "RuSi", "space_group": "P2_13", "lattice_lengths_A": [4.701, 4.701, 4.701], "face": "(110)", "cells_in_the_ending": 1, "outer_planes_before_relaxing": "Si, RuSi at 0.6 Å, Ru₂ at 1.4 Å, RuSi at 2.2 Å", "on_the_relaxed_bare_face": "each element's outermost atom lies at a depth of 0.0 Å for Si and 0.5 Å for Ru", "hse06_gap_eV": 0.7, "r2scan_rvv10_gap_without_spin_orbit_coupling_eV": 0.3, "spin_orbit_coupling_included": true, "bare_ionisation_energy_eV": 5.52, "bare_electron_affinity_eV": 4.82}, "film": {"formula": "SiGe", "space_group": "F-43m", "lattice_lengths_A": [5.53, 5.53, 5.53], "face": "(110)", "cells_in_the_ending": 1, "outer_planes_before_relaxing": "SiGe, SiGe at 2.0 Å", "on_the_relaxed_bare_face": "each element's outermost atom lies at a depth of 0.0 Å for Ge and 0.8 Å for Si", "note": "The lattice lengths are the unstrained crystal's, and the bare levels the strained film's.", "hse06_gap_eV": 1.01, "r2scan_rvv10_gap_without_spin_orbit_coupling_eV": 0.72, "spin_orbit_coupling_included": true, "bare_ionisation_energy_eV": 5.05, "bare_electron_affinity_eV": 4.04}, "fit": "3 cells of SiGe(110) on 2 of RuSi(110), with [1-1-2] along [1-10], in 62.5 Å² and 190 atoms; the film is strained by −1.8% and −1.8% in the plane and +1.3% along its normal", "values": {"valence_offset_eV": 0.0, "conduction_offset_eV": 0.32, "work_of_separation_J_per_m2": 2.73, "shortest_distance_across_A": 2.37, "interface_dipole_eV": -0.47, "alignment": "between types I and II, as the two valence edges are nearly level"}, "standard_errors": {}, "definitions": {"valence_offset_eV": "The film's valence edge less the substrate's.", "conduction_offset_eV": "The film's conduction edge less the substrate's.", "work_of_separation_J_per_m2": "The energy to part the interface into two relaxed slabs, with the film still strained.", "shortest_distance_across_A": "The shortest distance between an atom of the substrate and one of the film.", "interface_dipole_eV": "How far joining raises the film's levels against the substrate's, from where a common vacuum level puts them."}, "search": ["the learned potential PET-MAD, with D3's dispersion, relaxed 32 placings, and has a work of separation of 2.91 J/m² for this one", "RuSi ends, before relaxing and in one cell of its face, in Si, RuSi at 0.6 Å, Ru₂ at 1.4 Å, RuSi at 2.2 Å", "SiGe ends, before relaxing and in one cell of its face, in SiGe, SiGe at 2.0 Å", "the far face of SiGe, away from the interface, is capped with hydrogen, which the count of atoms includes"], "other_endings": [], "bonding": "shortest distance across 2.37 Å (Ge–Si, the film's atom first); contacts within 1.17 times their covalent radii and 0.7 Å of both atoms' shortest: Ge–Si 3.2 per nm² at 2.37–2.59 Å, Si–Si 4.8 per nm² at 2.40–2.49 Å, Si–Ru 9.6 per nm² at 2.42–2.73 Å, Ge–Ru 8.0 per nm² at 2.54–2.90 Å", "structure": {"cell_A": [[0.0, 6.648, 0.0], [-9.402, 0.0, 0.0], [0.0, 0.0, 60.48]], "symbols": "Si Ru Si Ru Ru Ru Si Si Si Ru Si Ru Ru Ru Si Si Si Ru Si Ru Ru Ru Si Si Si Ru Si Ru Ru Ru Si Si Si Ru Si Ru Ru Ru Si Si Si Ru Si Ru Ru Ru Si Si Si Ru Si Ru Ru Ru Si Si Si Ru Si Ru Ru Ru Si Si Si Ru Si Ru Ru Ru Si Si Si Ru Si Ru Ru Ru Si Si Si Ru Si Ru Ru Ru Si Si Si Ru Si Ru Ru Ru Si Si Si Ru Si Ru Ru Ru Si Si Si Ru Si Ru Ru Ru Si Si Ge Si Ge Si Ge Si Ge Si Ge Si Ge Si Ge Si Ge Si Ge Si Ge Si Ge Si Ge Si H H Ge Si Ge Si Ge Si Ge Si Ge Si Ge Si Ge Si Ge Si Ge Si Ge Si Ge Si Ge Si H H Ge Si Ge Si Ge Si Ge Si Ge Si Ge Si Ge Si Ge Si Ge Si Ge Si Ge Si Ge Si H H", "substrate_atoms": 112, "positions_from_the_learned_potential_A": [[-1.86, 3.23, 6.88], [-4.18, 2.63, 7.4], [-2.81, 0.64, 7.55], [-0.48, 0.1, 8.15], [-2.8, 5.0, 8.28], [-1.78, 2.42, 9.09], [-0.39, 4.45, 8.82], [-4.26, 1.73, 9.62], [-1.91, 6.61, 10.07], [-4.16, 5.86, 10.66], [-2.75, 3.95, 10.66], [-0.56, 3.34, 11.48], [-2.9, 1.66, 11.55], [-1.79, 5.78, 12.32], [-0.41, 1.08, 12.32], [-4.29, 4.99, 12.91], [-1.94, 3.32, 13.4], [-4.14, 2.53, 13.98], [-2.76, 0.58, 13.98], [-0.56, 0.0, 14.78], [-2.92, 4.99, 14.85], [-1.79, 2.46, 15.65], [-0.41, 4.4, 15.65], [-4.29, 1.66, 16.23], [-1.94, 0.0, 16.72], [-4.14, 5.85, 17.31], [-2.76, 3.91, 17.31], [-0.56, 3.32, 18.11], [-2.92, 1.66, 18.17], [-1.79, 5.78, 18.97], [-0.41, 1.08, 18.97], [-4.29, 4.99, 19.55], [-1.94, 3.32, 20.05], [-4.14, 2.53, 20.63], [-2.76, 0.58, 20.63], [-0.56, 0.0, 21.43], [-2.92, 4.99, 21.5], [-1.79, 2.46, 22.29], [-0.41, 4.4, 22.29], [-4.29, 1.66, 22.88], [-1.94, 0.0, 23.37], [-4.14, 5.85, 23.96], [-2.76, 3.91, 23.96], [-0.56, 3.33, 24.71], [-2.9, 1.65, 24.8], [-1.81, 5.74, 25.65], [-0.44, 1.05, 25.56], [-4.2, 5.01, 26.2], [-1.92, 3.3, 26.66], [-4.11, 2.53, 27.2], [-2.77, 0.55, 27.25], [-0.56, 0.0, 28.2], [-2.87, 4.91, 28.35], [-1.87, 2.34, 29.1], [-0.5, 4.3, 28.72], [-4.34, 1.82, 29.43], [-6.56, 3.23, 6.88], [-8.88, 2.63, 7.4], [-7.51, 0.64, 7.55], [-5.18, 0.1, 8.15], [-7.5, 5.0, 8.28], [-6.48, 2.42, 9.09], [-5.09, 4.45, 8.82], [-8.96, 1.73, 9.62], [-6.61, 6.61, 10.07], [-8.86, 5.86, 10.66], [-7.45, 3.95, 10.66], [-5.26, 3.34, 11.48], [-7.6, 1.66, 11.55], [-6.49, 5.78, 12.32], [-5.11, 1.08, 12.32], [-8.99, 4.99, 12.91], [-6.64, 3.32, 13.4], [-8.84, 2.53, 13.98], [-7.46, 0.58, 13.98], [-5.27, 0.0, 14.78], [-7.62, 4.99, 14.85], [-6.49, 2.46, 15.65], [-5.11, 4.4, 15.65], [-8.99, 1.66, 16.23], [-6.64, 0.0, 16.72], [-8.84, 5.85, 17.31], [-7.46, 3.91, 17.31], [-5.27, 3.32, 18.11], [-7.62, 1.66, 18.17], [-6.49, 5.78, 18.97], [-5.11, 1.08, 18.97], [-8.99, 4.99, 19.55], [-6.64, 3.32, 20.05], [-8.84, 2.53, 20.63], [-7.46, 0.58, 20.63], [-5.27, 0.0, 21.43], [-7.62, 4.99, 21.5], [-6.49, 2.46, 22.29], [-5.11, 4.4, 22.29], [-8.99, 1.66, 22.88], [-6.64, 0.0, 23.37], [-8.84, 5.85, 23.96], [-7.46, 3.91, 23.96], [-5.25, 3.33, 24.73], [-7.61, 1.65, 24.82], [-6.47, 5.78, 25.66], [-5.12, 1.08, 25.56], [-8.98, 5.03, 26.2], [-6.73, 3.31, 26.59], [-8.93, 2.55, 27.19], [-7.49, 0.55, 27.34], [-5.25, 6.64, 28.2], [-7.67, 4.94, 28.17], [-6.54, 2.42, 28.82], [-5.22, 4.34, 28.46], [-8.75, 1.82, 29.39], [-0.12, 4.68, 52.37], [-2.47, 4.67, 52.38], [-0.1, 1.36, 50.41], [-8.74, 5.77, 50.41], [-0.11, 4.68, 48.43], [-8.74, 2.45, 48.43], [-0.11, 1.36, 46.46], [-8.74, 5.77, 46.46], [-0.11, 4.69, 44.47], [-8.74, 2.45, 44.47], [-6.38, 5.79, 42.49], [-8.74, 5.77, 42.49], [-0.11, 4.69, 40.51], [-8.74, 2.45, 40.51], [-0.11, 1.36, 38.53], [-8.74, 5.77, 38.53], [-0.11, 4.69, 36.55], [-8.74, 2.45, 36.55], [-0.14, 1.37, 34.63], [-8.74, 5.79, 34.52], [-0.06, 4.75, 32.46], [-8.8, 2.5, 32.7], [-0.82, 1.29, 31.21], [-8.83, 5.93, 30.36], [-8.99, 5.43, 53.6], [-3.0, 3.93, 53.56], [-3.25, 0.24, 52.37], [-5.6, 0.24, 52.38], [-3.24, 3.58, 50.41], [-2.47, 1.34, 50.41], [-3.24, 0.25, 48.43], [-2.47, 4.66, 48.43], [-3.24, 3.58, 46.46], [-2.47, 1.34, 46.46], [-3.24, 0.25, 44.47], [-2.47, 4.66, 44.47], [-0.11, 1.36, 42.49], [-2.47, 1.34, 42.49], [-3.24, 0.25, 40.51], [-2.47, 4.66, 40.51], [-3.24, 3.58, 38.53], [-2.47, 1.34, 38.53], [-3.24, 0.25, 36.55], [-2.47, 4.66, 36.55], [-3.24, 3.53, 34.59], [-2.51, 1.28, 34.5], [-3.2, 0.2, 32.4], [-2.43, 4.64, 32.66], [-3.23, 3.79, 30.61], [-2.76, 0.1, 29.82], [-2.72, 1.0, 53.6], [-6.13, 6.14, 53.56], [-6.38, 2.46, 52.37], [-8.74, 2.45, 52.38], [-6.37, 5.8, 50.41], [-5.61, 3.56, 50.41], [-6.37, 2.47, 48.43], [-5.61, 0.23, 48.43], [-6.38, 5.79, 46.46], [-5.61, 3.56, 46.46], [-6.38, 2.47, 44.47], [-5.61, 0.23, 44.47], [-3.24, 3.58, 42.49], [-5.61, 3.56, 42.49], [-6.38, 2.47, 40.51], [-5.61, 0.23, 40.51], [-6.38, 5.79, 38.53], [-5.61, 3.56, 38.53], [-6.38, 2.47, 36.55], [-5.61, 0.23, 36.55], [-6.37, 5.81, 34.54], [-5.6, 3.58, 34.61], [-6.43, 2.44, 32.72], [-5.59, 0.24, 32.53], [-6.36, 5.98, 30.42], [-5.75, 3.56, 30.77], [-5.85, 3.22, 53.6], [-9.27, 1.71, 53.56]], "relaxed_positions_A": [[-1.86, 3.23, 6.88], [-4.18, 2.63, 7.4], [-2.81, 0.64, 7.55], [-0.48, 0.1, 8.15], [-2.8, 5.0, 8.28], [-1.78, 2.42, 9.09], [-0.39, 4.45, 8.82], [-4.26, 1.73, 9.62], [-1.91, 6.61, 10.07], [-4.16, 5.86, 10.66], [-2.75, 3.95, 10.66], [-0.56, 3.34, 11.48], [-2.9, 1.66, 11.55], [-1.79, 5.78, 12.32], [-0.41, 1.08, 12.32], [-4.29, 4.99, 12.91], [-1.94, 3.32, 13.4], [-4.14, 2.53, 13.98], [-2.76, 0.58, 13.98], [-0.56, 0.0, 14.78], [-2.92, 4.99, 14.85], [-1.79, 2.46, 15.65], [-0.41, 4.4, 15.65], [-4.29, 1.66, 16.23], [-1.94, 0.0, 16.72], [-4.14, 5.85, 17.31], [-2.76, 3.91, 17.31], [-0.56, 3.32, 18.11], [-2.92, 1.66, 18.17], [-1.79, 5.78, 18.97], [-0.41, 1.08, 18.97], [-4.29, 4.99, 19.55], [-1.94, 3.32, 20.05], [-4.14, 2.53, 20.63], [-2.76, 0.58, 20.63], [-0.56, 0.0, 21.43], [-2.92, 4.99, 21.5], [-1.79, 2.46, 22.29], [-0.41, 4.4, 22.29], [-4.29, 1.66, 22.88], [-1.94, 0.0, 23.37], [-4.14, 5.85, 23.96], [-2.76, 3.91, 23.96], [-0.57, 3.33, 24.73], [-2.9, 1.65, 24.81], [-1.82, 5.75, 25.64], [-0.44, 1.05, 25.58], [-4.23, 5.01, 26.21], [-1.91, 3.34, 26.7], [-4.09, 2.57, 27.22], [-2.78, 0.56, 27.29], [-0.56, 0.04, 28.2], [-2.89, 4.97, 28.34], [-1.84, 2.39, 29.06], [-0.45, 4.34, 28.85], [-4.34, 1.78, 29.46], [-6.56, 3.23, 6.88], [-8.88, 2.63, 7.4], [-7.51, 0.64, 7.55], [-5.18, 0.1, 8.15], [-7.5, 5.0, 8.28], [-6.48, 2.42, 9.09], [-5.09, 4.45, 8.82], [-8.96, 1.73, 9.62], [-6.61, 6.61, 10.07], [-8.86, 5.86, 10.66], [-7.45, 3.95, 10.66], [-5.26, 3.34, 11.48], [-7.6, 1.66, 11.55], [-6.49, 5.78, 12.32], [-5.11, 1.08, 12.32], [-8.99, 4.99, 12.91], [-6.64, 3.32, 13.4], [-8.84, 2.53, 13.98], [-7.46, 0.58, 13.98], [-5.27, 0.0, 14.78], [-7.62, 4.99, 14.85], [-6.49, 2.46, 15.65], [-5.11, 4.4, 15.65], [-8.99, 1.66, 16.23], [-6.64, 0.0, 16.72], [-8.84, 5.85, 17.31], [-7.46, 3.91, 17.31], [-5.27, 3.32, 18.11], [-7.62, 1.66, 18.17], [-6.49, 5.78, 18.97], [-5.11, 1.08, 18.97], [-8.99, 4.99, 19.55], [-6.64, 3.32, 20.05], [-8.84, 2.53, 20.63], [-7.46, 0.58, 20.63], [-5.27, 0.0, 21.43], [-7.62, 4.99, 21.5], [-6.49, 2.46, 22.29], [-5.11, 4.4, 22.29], [-8.99, 1.66, 22.88], [-6.64, 0.0, 23.37], [-8.84, 5.85, 23.96], [-7.46, 3.91, 23.96], [-5.26, 3.33, 24.75], [-7.62, 1.66, 24.81], [-6.48, 5.79, 25.62], [-5.1, 1.07, 25.61], [-9.0, 5.02, 26.2], [-6.72, 3.32, 26.61], [-8.91, 2.51, 27.21], [-7.48, 0.54, 27.32], [-5.28, 6.66, 28.19], [-7.71, 4.93, 28.13], [-6.53, 2.44, 28.84], [-5.25, 4.39, 28.53], [-8.72, 1.83, 29.44], [-0.11, 4.75, 52.4], [-2.46, 4.74, 52.41], [-0.1, 1.43, 50.44], [-8.73, 5.84, 50.44], [-0.1, 4.75, 48.46], [-8.73, 2.52, 48.46], [-0.1, 1.43, 46.49], [-8.74, 5.84, 46.49], [-0.1, 4.76, 44.5], [-8.74, 2.52, 44.5], [-6.37, 5.86, 42.52], [-8.74, 5.84, 42.52], [-0.1, 4.76, 40.54], [-8.74, 2.52, 40.54], [-0.1, 1.43, 38.56], [-8.74, 5.84, 38.56], [-0.1, 4.76, 36.58], [-8.74, 2.52, 36.58], [-0.14, 1.45, 34.67], [-8.74, 5.88, 34.57], [-0.05, 4.88, 32.49], [-8.77, 2.64, 32.78], [-0.77, 1.43, 31.28], [-8.82, 6.03, 30.36], [-8.98, 5.5, 53.63], [-2.99, 4.0, 53.59], [-3.24, 0.31, 52.4], [-5.6, 0.31, 52.41], [-3.23, 3.65, 50.44], [-2.47, 1.41, 50.44], [-3.23, 0.32, 48.46], [-2.47, 4.73, 48.46], [-3.24, 3.65, 46.49], [-2.47, 1.41, 46.49], [-3.24, 0.32, 44.5], [-2.47, 4.73, 44.5], [-0.1, 1.43, 42.52], [-2.47, 1.41, 42.52], [-3.24, 0.32, 40.54], [-2.47, 4.73, 40.54], [-3.24, 3.65, 38.56], [-2.47, 1.41, 38.56], [-3.24, 0.32, 36.58], [-2.47, 4.73, 36.58], [-3.23, 3.6, 34.61], [-2.49, 1.36, 34.53], [-3.26, 0.22, 32.46], [-2.42, 4.68, 32.66], [-3.24, 3.83, 30.61], [-2.64, 0.15, 29.94], [-2.71, 1.07, 53.63], [-6.13, 6.21, 53.59], [-6.38, 2.53, 52.4], [-8.73, 2.52, 52.41], [-6.37, 5.86, 50.44], [-5.6, 3.62, 50.44], [-6.37, 2.54, 48.46], [-5.6, 0.3, 48.46], [-6.37, 5.86, 46.49], [-5.6, 3.63, 46.49], [-6.37, 2.54, 44.5], [-5.6, 0.3, 44.5], [-3.24, 3.65, 42.52], [-5.6, 3.63, 42.52], [-6.37, 2.54, 40.54], [-5.6, 0.3, 40.54], [-6.37, 5.86, 38.56], [-5.6, 3.63, 38.56], [-6.37, 2.54, 36.58], [-5.6, 0.3, 36.58], [-6.37, 5.87, 34.59], [-5.59, 3.65, 34.64], [-6.42, 2.48, 32.77], [-5.62, 0.28, 32.57], [-6.37, 5.97, 30.49], [-5.73, 3.58, 30.82], [-5.85, 3.29, 53.63], [-9.26, 1.78, 53.59]], "largest_force_eV_per_A": 0.028}, "notes_on_the_results": {"warnings": ["Alone, the slab of RuSi has states deep in its gap, as a face that isn't fully reconstructed does. Its bare levels, the dipole and the work may therefore be far from a real surface's, and so may the line-up where the crystals hardly bond.", "Alone, the slab of SiGe has states deep in its gap, as a face that isn't fully reconstructed does. Its bare levels, the dipole and the work may therefore be far from a real surface's, and so may the line-up where the crystals hardly bond.", "The joined cell has next to no gap in r²SCAN, so the offsets depend on how the states there are filled.", "The joined cell has rearranged, moving an atom of Si in SiGe by 1.4 Å, and another search could end elsewhere."]}, "run_times": ["structure search with the learned potential PET-MAD and D3 (190 atoms): 362 s on 16 vCPUs (AMD EPYC).", "r²SCAN+rVV10 potentials and edges of a bulk crystal in our DFT code, 2 runs (2 to 8 atoms): 3 to 6 s each on 16 vCPUs (AMD EPYC).", "HSE06 band edges of a bulk crystal in our DFT code, 2 runs (2 to 8 atoms): 4 to 9 s each on 16 vCPUs (AMD EPYC).", "r²SCAN+rVV10 relaxation of a slab in our DFT code, 3 runs (78 to 190 atoms): 61 to 1,538 s each on 16 vCPUs (AMD EPYC).", "r²SCAN+rVV10 single point of a slab in our DFT code, 3 runs (78 to 190 atoms): 55 to 319 s each on 16 vCPUs (AMD EPYC, Intel Xeon)."]}